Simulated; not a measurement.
{"formula": "Lu3ScO6", "space_group": "R-3", "property": "band gap", "method": {"name": "HSE06, without phonons or spin–orbit coupling, but for the values that name the coupling", "program": "dft"}, "notes": ["The change that spin–orbit coupling makes to the gap is from HSE06 made self-consistent with it."], "values": {"band_gap_eV": 5.95, "gap_type": "direct", "valence_top_at": "Γ", "conduction_bottom_at": "Γ", "least_direct_gap_eV": 5.95, "band_gap_with_spin_orbit_eV": 5.92, "least_direct_gap_with_spin_orbit_eV": 5.92}, "structure": {"cell": {"a": 9.266, "c": 10.786}, "sites": [["Lu", "18f", 0.0411, 0.2666, 0.2063], ["Sc", "3a", 0, 0, 0], ["Sc", "3b", 0, 0, 0.5], ["O", "18f", 0.0258, 0.2112, 0.4024], ["O", "18f", 0.0279, 0.1865, 0.8771]], "relaxed_in": "r²SCAN", "starting_structure": "a guess, made by putting other elements into another crystal's structure, and relaxing or resizing it with learned potentials"}, "ground_state": {"method": "r²SCAN", "program": "dft", "energy_above_hull_meV_per_atom": 0, "band_gap_eV": 4.77, "magnetic_order": "none"}, "notes_on_the_results": {"on_the_method": {"known_error": "In our tests on crystals other than halides to which it gave 4 to 6 eV, HSE06 missed 14 measured band gaps by 0.4 eV on average, nearly always too narrow, and 28 edges of absorption by as much, either way."}}, "run_times": {"this_property": ["HSE06 single point (20 atoms, 3×3×3 k-mesh): 29 s on 16 vCPUs (AMD EPYC).", "r²SCAN+SOC single point with band energies (20 atoms, 3×3×3 k-mesh, with a search for the band edges over many further k-points): 3.2 min on 16 vCPUs (AMD EPYC).", "HSE06+SOC single point (20 atoms, 3×3×3 k-mesh): 5.8 min on 16 vCPUs (AMD EPYC).", "Together these used 2.5 vCPU-hours."]}}